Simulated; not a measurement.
{"series": "Selective deposition: TaCl₅ [tantalum pentachloride] on a layer of each inhibitor on bare Cu(111)", "what_changes": "the inhibitor", "about": "These values are gathered from the members' own records, and the series may have further members that aren't given here. A pair of members is compared in the methods that have both. The methods disagree on it if two put it in opposite orders, each by more than any stated margin, and it's otherwise too close to tell if one is within that margin. Signs are counted likewise. A percentage is null where the mean size is within the margin. Agreement between methods doesn't show that they're right.", "quantities": [{"quantity": "the whole precursor's adsorption energy on the full layer, in eV", "methods_and_checks": ["Plane-wave PAW DFT on slabs in the DFT code. Learned potentials proposed the structures, r²SCAN+rVV10 converged them, and any other method is a single point on those. Energies have no zero-point terms. Each member has the fastest of its searched reactions, by transition-state theory at 250 °C and 10 Pa, so the sort can change along the series. A product can fall back until its by-product leaves, or until a further step uses it up, which is assumed to take a second. An H atom that splits off an arriving molecule on a metal is assumed not to return. The layer is one packing in a small periodic cell, on an ideal slab, and a missing molecule repeats in every cell. A real layer has a range of gaps, and boundaries and dirt, and can spread aside to make room. A co-reactant can also change it, as by hydrolysing a silane's remaining ligands. So these numbers don't say whether a real film grows. No barrier in a layer has been checked against a measurement. Forty cases on layers were searched again, from another seed and with twice the effort. In r²SCAN+rVV10, 76 bound states moved by 0.06 eV on average (5% of the binding), and three were lower by 0.2 to 0.9 eV. 126 reactions' tops moved by 0.15 eV (13% of their mean distance from the gas's level): 12 were lower by 0.2 to 1.3 eV, and 14 higher by 0.2 to 1.0. So the fastest rate at 250 °C moved over a hundredfold on 17 of 75 faces. Both searches share their potentials and their rules for sites, and can miss the same path. These are calculated steps on ideal slabs, and no forecast of whether or where a film grows, even where the methods agree. A rule that we built on such steps called 22 of 50 published cases of selective deposition rightly (44%), where always saying “no selectivity” gets 25."], "members": [{"member": "BuSH [butanethiol]", "r²SCAN+rVV10": -0.52, "rev-vdW-DF2": -0.47, "optB88-vdW": -0.66}]}, {"quantity": "the energy of the fastest reaction's top on the full layer, from the reactants, in eV"}, {"quantity": "the whole precursor's adsorption energy on the layer with one molecule missing, in eV", "methods_and_checks": ["Plane-wave PAW DFT on slabs in the DFT code. Learned potentials proposed the structures, r²SCAN+rVV10 converged them, and any other method is a single point on those. Energies have no zero-point terms. Each member has the fastest of its searched reactions, by transition-state theory at 250 °C and 10 Pa, so the sort can change along the series. A product can fall back until its by-product leaves, or until a further step uses it up, which is assumed to take a second. An H atom that splits off an arriving molecule on a metal is assumed not to return. The layer is one packing in a small periodic cell, on an ideal slab, and a missing molecule repeats in every cell. A real layer has a range of gaps, and boundaries and dirt, and can spread aside to make room. A co-reactant can also change it, as by hydrolysing a silane's remaining ligands. So these numbers don't say whether a real film grows. No barrier in a layer has been checked against a measurement. Forty cases on layers were searched again, from another seed and with twice the effort. In r²SCAN+rVV10, 76 bound states moved by 0.06 eV on average (5% of the binding), and three were lower by 0.2 to 0.9 eV. 126 reactions' tops moved by 0.15 eV (13% of their mean distance from the gas's level): 12 were lower by 0.2 to 1.3 eV, and 14 higher by 0.2 to 1.0. So the fastest rate at 250 °C moved over a hundredfold on 17 of 75 faces. Both searches share their potentials and their rules for sites, and can miss the same path. These are calculated steps on ideal slabs, and no forecast of whether or where a film grows, even where the methods agree. A rule that we built on such steps called 22 of 50 published cases of selective deposition rightly (44%), where always saying “no selectivity” gets 25."], "members": [{"member": "BuSH [butanethiol]", "r²SCAN+rVV10": -0.75, "rev-vdW-DF2": -0.64, "optB88-vdW": -0.91}]}, {"quantity": "the energy of the fastest reaction's top on the layer with one molecule missing, from the reactants, in eV"}]}